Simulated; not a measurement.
{"property": "nucleation of a metal on a surface: a small cluster, flat against heaped", "metal": "Ag", "atoms": 4, "substrate": "monolayer MoSe₂", "series": ["Ag clusters on monolayer MoSe₂, by the number of atoms", "Clusters of 4 atoms on monolayer MoSe₂, by the metal", "Clusters of 4 Ag atoms, by the substrate"], "slab": "It's one free-standing layer. Its cell has 48 atoms.", "method": "Plane-wave PAW DFT, with a dipole correction, a 2×2 k-mesh and 0.03 eV of Gaussian smearing, from which the energies are extrapolated to none. r²SCAN+rVV10 (cutoff 450 eV) chose the structures. PBEsol (420 eV) and rev-vdW-DF2 (420 eV) relaxed those again wherever they give a value, with no wider search. Each of these has its own lattice constant. HSE06+D3(BJ) (420 eV) gives single points on r²SCAN+rVV10's structures. In the DFT code each final energy had a search for lower electronic states with collinear spins, which doesn't try every magnetic order. There is no spin–orbit, zero-point or thermal term, and no vibrations were calculated. The free atom is in each method's lowest state, which needn't be the real atom's.", "search": "The learned potentials PET-MAD-S v1.6.0 and PET-OMat-S v1.0.0 (with D3) and a third one relaxed 466 random, grown and altered starts, and any that split or came within 4.3 Å of its periodic image was dropped. r²SCAN+rVV10 at 450 eV on a 1×1 k-mesh shifted off Γ began to relax 11 of their low structures, and went on with 6, of which 3 had the full settings. A potential also chose some of the relaxations' steps, but every structure here ends on DFT's own forces (at most 0.06 eV/Å, or 0.08 in the other relaxed methods).", "definitions": "A cluster is heaped if an atom sits on top of others, or stands over 1.2 Å above one and clearly further from the slab, so an upright one counts. Any other is called flat, and can be tilted, puckered or even three-dimensional. Either may be a saddle. One under which a bond of the slab has parted counts apart, as reacted. Reactions, alloying and defects weren't searched for. But for their difference, the energies are of the lower of flat and heaped, and a positive binding is a gain.", "known_errors": "This method missed our own marks against measurements. In r²SCAN+rVV10, dimers' binding on metals had a median error of 47% (0.09 eV; always guessing the measured median gives 34%), too strong in 6 of 14, with the right sign in 10 of 11 changes over 0.1 eV. Lone atoms' binding, nearly all on metals, had a median error of 26% (0.53 eV; always guessing the measured median gives 15%), too strong in 21 of 26, with the right sign in 48 of 62 changes over 0.1 eV. Whether the flat cluster of six is the lower gave the observed wetting in 50 of 59 pairs, and wrongly said 'wets' in 9 and 'does not wet' in 0, while guessing that metals alone are wetted gets 50. No nitride, silica or passivated face was among these. A search of twice the effort from another seed, on 25 random pairs of this sort, ended over 0.1 eV lower for 8 of 129 structures and as much higher for 1 (by at most 1.2 eV, or 11% of that one's binding against free atoms). It found 6 forms that the first hadn't, and missed 3. With a denser mesh (and a metal one layer thicker) or a wider sheet, the binding per atom of 12 clusters of four against free atoms moved by at most 0.09 eV (2%). Heaped less flat moved by at most 0.11 eV (10% of its mean size), but for one case whose new search missed the lowest heap, by 2.0 eV.", "doubts": ["Some of these results are doubtful; see the notes after them."], "energies_eV": {"heaped less flat, for the whole cluster (positive if flat is lower)": {"r²SCAN+rVV10": -0.16, "PBEsol": -0.2, "rev-vdW-DF2": -0.13, "HSE06+D3(BJ)": -0.09}, "binding per atom, against lone adatoms": {"r²SCAN+rVV10": 0.86, "PBEsol": 0.87, "rev-vdW-DF2": 0.82, "HSE06+D3(BJ)": 0.76}, "binding of the last atom, against a lone adatom": {"r²SCAN+rVV10": 1.33, "PBEsol": 1.34, "rev-vdW-DF2": 1.26}, "energy per atom over the bulk metal": {"r²SCAN+rVV10": 1.46, "PBEsol": 1.4, "rev-vdW-DF2": 1.25}, "binding per atom, against free atoms": {"r²SCAN+rVV10": 1.71, "PBEsol": 1.69, "rev-vdW-DF2": 1.51, "HSE06+D3(BJ)": 1.64}, "binding against two clusters, of 2 and 2 atoms": {"r²SCAN+rVV10": 1.35, "PBEsol": 1.32, "rev-vdW-DF2": 1.14, "HSE06+D3(BJ)": 1.11}}, "agreement_on_the_sign": {"heaped less flat, for the whole cluster (positive if flat is lower)": "all 4 methods agree", "binding per atom, against lone adatoms": "all 4 methods agree"}, "structures_in_r²SCAN+rVV10": {"surface_cell_ang": [[13.22, 0.0], [6.61, 11.44]], "flat": {"shape": "planar", "raised_atoms": 0, "distances_between_neighbours_ang": [2.63, 2.7, 2.7, 2.71, 2.71], "each_atom's_nearest_in_the_slab_ang": ["Se 2.70", "Se 2.75", "Se 2.74", "Se 2.72"], "heights_over_the_clean_slab's_highest_atom_but_H_ang": [2.68, 2.7, 2.69, 2.72], "largest_move_of_a_slab_atom_but_H_ang": 0.04, "bader_charge_e": 0.28, "atoms'_Hirshfeld_moments_muB": [0.0, 0.0, 0.0, 0.0], "moment_of_the_cell_muB": 0.0, "highest_filled_and_lowest_empty_level_on_the_mesh_from_the_vacuum_eV": [-4.4, -3.84], "binding_within_the_cluster_lifted_off_and_frozen_eV": 5.03, "binding_of_that_frozen_cluster_to_the_slab_eV": 1.64, "distance_to_its_periodic_image_ang": 9.4, "atoms_from_its_middle_ang": ["Ag -1.32 -0.02 -0.02", "Ag 0.05 -2.36 0.00", "Ag -0.04 2.36 -0.01", "Ag 1.31 0.02 0.02"], "nearest_slab_atoms_ang": ["Se -1.74 -0.01 -2.68", "Se 1.62 0.00 -2.68", "Se -0.06 2.89 -2.70", "Se -0.06 -2.89 -2.69"]}, "heaped": {"shape": "three-dimensional", "raised_atoms": 1, "distances_between_neighbours_ang": [2.62, 2.68, 2.71, 2.73, 2.75], "each_atom's_nearest_in_the_slab_ang": ["Se 3.85", "Se 2.85, Se 3.06, Se 3.17", "Se 2.72", "Se 2.61"], "heights_over_the_clean_slab's_highest_atom_but_H_ang": [3.84, 2.34, 2.51, 2.32], "largest_move_of_a_slab_atom_but_H_ang": 0.04, "bader_charge_e": 0.32, "atoms'_Hirshfeld_moments_muB": [0.0, 0.0, 0.0, 0.0], "moment_of_the_cell_muB": 0.0, "highest_filled_and_lowest_empty_level_on_the_mesh_from_the_vacuum_eV": [-4.27, -3.73], "binding_within_the_cluster_lifted_off_and_frozen_eV": 4.82, "binding_of_that_frozen_cluster_to_the_slab_eV": 2.01, "distance_to_its_periodic_image_ang": 9.3, "atoms_from_its_middle_ang": ["Ag 0.46 0.66 1.09", "Ag -1.61 1.55 -0.41", "Ag 1.94 -1.14 -0.25", "Ag -0.79 -1.07 -0.43"], "nearest_slab_atoms_ang": ["Se -1.32 -2.18 -2.74", "Se 2.01 -2.18 -2.76", "Se -2.99 0.68 -2.75", "Se -1.32 3.52 -2.73", "Se 0.34 0.69 -2.76"]}}, "states_in_HSE06+D3(BJ)": {"flat": {"moment_of_the_cell_muB": 0.0, "highest_filled_and_lowest_empty_level_on_the_mesh_from_the_vacuum_eV": [-4.37, -3.57]}, "heaped": {"moment_of_the_cell_muB": 0.0, "highest_filled_and_lowest_empty_level_on_the_mesh_from_the_vacuum_eV": [-4.22, -3.48]}, "clean slab": {"band_edges_from_the_vacuum_on_a_3x3_mesh_through_Gamma_eV": [-5.72, -3.81]}, "D3's_part_of_heaped_less_flat_which_can_jump_with_coordination_eV": 0.03}, "lone_adatom": {"binding_against_the_free_atom_eV": {"r²SCAN+rVV10": 0.84, "PBEsol": 0.82, "rev-vdW-DF2": 0.7, "HSE06+D3(BJ)": 0.87}, "in_r²SCAN+rVV10": {"each_atom's_nearest_in_the_slab_ang": ["Se 2.81, Se 2.81, Se 2.82"], "heights_over_the_clean_slab's_highest_atom_but_H_ang": [2.08], "largest_move_of_a_slab_atom_but_H_ang": 0.02, "bader_charge_e": 0.2, "atoms'_Hirshfeld_moments_muB": [0.4], "moment_of_the_cell_muB": 1.0, "highest_filled_and_lowest_empty_level_on_the_mesh_from_the_vacuum_eV": [-4.29, -3.9]}}, "free_atom's_unpaired_electrons": {"r²SCAN+rVV10": 1.0, "PBEsol": 1.0, "rev-vdW-DF2": 1.0, "HSE06+D3(BJ)": 1.0}, "bulk_metal_cohesive_energy_eV": {"r²SCAN+rVV10": 3.17, "PBEsol": 3.09, "rev-vdW-DF2": 2.77}, "clean_slab_in_r²SCAN+rVV10": {"band_edges_from_the_vacuum_on_a_3x3_mesh_through_Gamma_eV": [-5.58, -4.01]}, "other_runs": "Those of the lone adatom, the clean slab and the other references are in this pair's record of two atoms, and each smaller cluster's in its own.", "notes_on_the_results": {"doubts": ["The program questioned the state or energy of the flat cluster of 3 in r²SCAN+rVV10 (unconfirmed_state), the heaped cluster of 3 in r²SCAN+rVV10 (unconfirmed_state), the heaped cluster of 3 in PBEsol (unconfirmed_state) and the heaped cluster of 3 in rev-vdW-DF2 (unconfirmed_state)."]}, "run_times": ["relaxations with a learned potential, and not DFT, 4 runs (52 atoms): 1 to 14 s each on one shared H100.", "search for a cluster's structures on the learned potential PET-MAD-S v1.6.0 (52 atoms): 245 s on 8 vCPUs (AMD EPYC).", "search for a cluster's structures on the learned potential PET-OMat-S v1.0.0 (52 atoms): 125 s on 8 vCPUs (AMD EPYC).", "r²SCAN+rVV10 points of a first look at a cluster (first steps chosen on PET-MAD-S v1.6.0, corrected to them), in the DFT code, 3 runs (52 atoms): 124 to 232 s each on 8 vCPUs (AMD EPYC, Intel Xeon).", "r²SCAN+rVV10 points of a first look at a cluster (first steps chosen on PET-OMat-S v1.0.0, corrected to them), in the DFT code, 4 runs (52 atoms): 114 to 530 s each on 8 vCPUs (AMD EPYC, AMD EPYC 9755, Intel Xeon).", "r²SCAN+rVV10 points of a first look at a cluster, in the DFT code, 4 runs (52 atoms): 102 to 278 s each on 8 vCPUs (AMD EPYC, Intel Xeon).", "r²SCAN+rVV10 points that relax a cluster (first steps chosen on PET-OMat-S v1.0.0, corrected to them), in the DFT code, 2 runs (52 atoms): 46 to 88 s each on 8 vCPUs (AMD EPYC).", "r²SCAN+rVV10 points that relax a cluster, in the DFT code, 3 runs (52 atoms): 29 to 36 s each on 8 vCPUs (AMD EPYC).", "r²SCAN+rVV10 points that relax a cluster, with the search for lower states (first steps chosen on PET-OMat-S v1.0.0, corrected to them), in the DFT code, 2 runs (52 atoms): 496 to 541 s each on 16 vCPUs (AMD EPYC, Intel Xeon).", "r²SCAN+rVV10 points that relax a cluster, with the search for lower states, in the DFT code (52 atoms): 391 s on 16 vCPUs (AMD EPYC).", "PBEsol points that relax a cluster, with the search for lower states (first steps chosen on PET-OMat-S v1.0.0, corrected to them), in the DFT code, 2 runs (52 atoms): 111 to 185 s each on 16 vCPUs (AMD EPYC, Intel Xeon).", "rev-vdW-DF2 points that relax a cluster, with the search for lower states (first steps chosen on PET-OMat-S v1.0.0, corrected to them), in the DFT code, 2 runs (52 atoms): 156 to 206 s each on 16 vCPUs (AMD EPYC).", "HSE06+D3(BJ) single point of a cluster on its slab, with the search for lower states, in the DFT code, 2 runs (52 atoms): 1,066 to 1,162 s each on 32 vCPUs (AMD EPYC).", "r²SCAN+rVV10 single points of a cluster lifted off its slab, with the search for lower states, in the DFT code, 2 runs (4 atoms): 83 to 160 s each on 8 vCPUs (Intel Xeon)."]}